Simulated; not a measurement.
{"property": "nucleation of a metal on a surface: a small cluster, flat against heaped", "metal": "In", "atoms": 4, "substrate": "bare TiC(100)", "series": ["In clusters on bare TiC(100), by the number of atoms", "Clusters of 4 atoms on bare TiC(100), by the metal", "Clusters of 4 In atoms, by the substrate"], "slab": "The slab was cut from the bulk crystal, with 4 atomic layers. The lowest 2 are held at the bulk's places. Its cell has 104 atoms. ", "method": "Plane-wave PAW DFT, with a dipole correction, a 3×3 k-mesh and 0.15 eV of Gaussian smearing, from which the energies are extrapolated to none. r²SCAN+rVV10 (cutoff 450 eV) chose the structures. RPBE (420 eV) and PBEsol (420 eV) relaxed those again wherever they give a value, with no wider search. All are on r²SCAN+rVV10's lattice. In the DFT code each final energy had a search for lower electronic states with collinear spins, which doesn't try every magnetic order. There is no spin–orbit, zero-point or thermal term, and no vibrations were calculated. The free atom is in each method's lowest state, which needn't be the real atom's.", "search": "The learned potentials PET-MAD-S v1.6.0 and PET-OMat-S v1.0.0 (with D3) and a third one relaxed 450 random, grown and altered starts, and any that split or came within 4.3 Å of its periodic image was dropped. r²SCAN+rVV10 at 450 eV on a 2×2 k-mesh shifted off Γ began to relax 17 of their low structures, and went on with 6, of which 4 had the full settings. A potential also chose some of the relaxations' steps, but every structure here ends on DFT's own forces (at most 0.06 eV/Å, or 0.08 in the other relaxed methods).", "definitions": "A cluster is heaped if an atom sits on top of others, or stands over 1.2 Å above one and clearly further from the slab, so an upright one counts. Any other is called flat, and can be tilted, puckered or even three-dimensional. Either may be a saddle. One under which a bond of the slab has parted counts apart, as reacted. Reactions, alloying and defects weren't searched for. But for their difference, the energies are of the lower of flat and heaped, and a positive binding is a gain.", "known_errors": "This method missed our own marks against measurements. In r²SCAN+rVV10, dimers' binding on metals had a median error of 47% (0.09 eV; always guessing the measured median gives 34%), too strong in 6 of 14, with the right sign in 10 of 11 changes over 0.1 eV. Lone atoms' binding, nearly all on metals, had a median error of 26% (0.53 eV; always guessing the measured median gives 15%), too strong in 21 of 26, with the right sign in 48 of 62 changes over 0.1 eV. Whether the flat cluster of six is the lower gave the observed wetting in 50 of 59 pairs, and wrongly said 'wets' in 9 and 'does not wet' in 0, while guessing that metals alone are wetted gets 50. No nitride, silica or passivated face was among these. A search of twice the effort from another seed, on 25 random pairs of this sort, ended over 0.1 eV lower for 8 of 129 structures and as much higher for 1 (by at most 1.2 eV, or 11% of that one's binding against free atoms). It found 6 forms that the first hadn't, and missed 3. With a denser mesh (and a metal one layer thicker) or a wider sheet, the binding per atom of 12 clusters of four against free atoms moved by at most 0.09 eV (2%). Heaped less flat moved by at most 0.11 eV (10% of its mean size), but for one case whose new search missed the lowest heap, by 2.0 eV.", "energies_eV": {"heaped less flat, for the whole cluster (positive if flat is lower)": {"r²SCAN+rVV10": 0.88, "RPBE": 0.55, "PBEsol": 0.78}, "binding per atom, against lone adatoms": {"r²SCAN+rVV10": 0.36, "RPBE": 0.22, "PBEsol": 0.41}, "binding of the last atom, against a lone adatom": {"r²SCAN+rVV10": 0.86, "RPBE": 0.48, "PBEsol": 0.89}, "binding per atom, against free atoms": {"r²SCAN+rVV10": 2.66, "RPBE": 1.85, "PBEsol": 2.69}, "binding against two clusters, of 2 and 2 atoms": {"r²SCAN+rVV10": 1.3, "RPBE": 0.91, "PBEsol": 1.32}}, "agreement_on_the_sign": {"heaped less flat, for the whole cluster (positive if flat is lower)": "all 3 methods agree", "binding per atom, against lone adatoms": "all 3 methods agree"}, "structures_in_r²SCAN+rVV10": {"surface_cell_ang": [[11.02, 0.0], [0.0, 11.02]], "flat": {"shape": "planar", "raised_atoms": 0, "distances_between_neighbours_ang": [3.0, 3.0, 3.0, 3.0, 3.8], "each_atom's_nearest_in_the_slab_ang": ["C 2.34", "C 2.34", "C 2.41", "C 2.41"], "heights_over_the_clean_slab's_highest_atom_but_H_ang": [2.33, 2.33, 2.42, 2.42], "largest_move_of_a_slab_atom_but_H_ang": 0.05, "bader_charge_e": 0.65, "atoms'_Hirshfeld_moments_muB": [0.2, 0.2, 0.0, 0.0], "moment_of_the_cell_muB": 0.8, "work_function_eV": 4.65, "binding_within_the_cluster_lifted_off_and_frozen_eV": 5.05, "binding_of_that_frozen_cluster_to_the_slab_eV": 5.6, "distance_to_its_periodic_image_ang": 6.5, "atoms_from_its_middle_ang": ["In -1.86 -0.37 -0.04", "In 1.86 0.37 -0.04", "In 0.45 -2.28 0.04", "In -0.45 2.28 0.04"], "nearest_slab_atoms_ang": ["C 2.14 0.43 -2.37", "C -2.14 -0.43 -2.37", "C 0.42 -2.12 -2.36", "C -0.42 2.12 -2.36", "Ti 0.00 0.00 -2.53", "Ti 0.86 -4.26 -2.47", "Ti -0.86 4.26 -2.47", "Ti -2.57 1.71 -2.46", "Ti 2.57 -1.71 -2.46", "Ti -1.71 -2.57 -2.46", "Ti 1.71 2.57 -2.46"]}, "heaped": {"shape": "three-dimensional", "raised_atoms": 1, "distances_between_neighbours_ang": [2.99, 3.0, 3.01, 3.17, 3.36, 3.56], "each_atom's_nearest_in_the_slab_ang": ["C 2.54, Ti 2.86", "Ti 4.83", "C 2.26", "C 2.26"], "heights_over_the_clean_slab's_highest_atom_but_H_ang": [2.33, 4.67, 2.27, 2.26], "largest_move_of_a_slab_atom_but_H_ang": 0.06, "bader_charge_e": 0.67, "atoms'_Hirshfeld_moments_muB": [0.0, 0.0, 0.1, 0.1], "moment_of_the_cell_muB": 0.4, "work_function_eV": 4.23, "binding_within_the_cluster_lifted_off_and_frozen_eV": 4.66, "binding_of_that_frozen_cluster_to_the_slab_eV": 5.1, "distance_to_its_periodic_image_ang": 7.8, "atoms_from_its_middle_ang": ["In -1.59 1.37 -0.55", "In 0.01 -0.06 1.79", "In -0.10 -1.87 -0.61", "In 1.67 0.55 -0.62"], "nearest_slab_atoms_ang": ["C -0.01 -2.03 -2.86", "C 1.71 0.54 -2.88", "C -0.86 2.24 -2.82", "Ti -3.02 1.83 -2.98", "C -2.55 -0.30 -2.83", "Ti -0.44 0.11 -3.02", "Ti -2.15 -2.44 -2.98", "Ti 1.27 2.68 -2.98", "Ti 3.83 0.97 -2.98", "Ti 2.15 -1.61 -2.98", "Ti 0.42 -4.15 -2.98"]}}, "lone_adatom": {"binding_against_the_free_atom_eV": {"r²SCAN+rVV10": 2.3, "RPBE": 1.63, "PBEsol": 2.28}, "in_r²SCAN+rVV10": {"each_atom's_nearest_in_the_slab_ang": ["C 2.34"], "heights_over_the_clean_slab's_highest_atom_but_H_ang": [2.42], "largest_move_of_a_slab_atom_but_H_ang": 0.08, "bader_charge_e": 0.46, "atoms'_Hirshfeld_moments_muB": [0.0], "moment_of_the_cell_muB": 0.0, "work_function_eV": 4.22}}, "free_atom's_unpaired_electrons": {"r²SCAN+rVV10": 1.0, "RPBE": 1.0, "PBEsol": 1.0}, "clean_slab_in_r²SCAN+rVV10": {"work_function_eV": 4.5}, "other_runs": "Those of the lone adatom, the clean slab and the other references are in this pair's record of two atoms, and each smaller cluster's in its own.", "run_times": ["relaxations with a learned potential, and not DFT, 5 runs (108 atoms): 1 to 14 s each on one shared H100.", "search for a cluster's structures on the learned potential PET-MAD-S v1.6.0 (108 atoms): 458 s on 8 vCPUs (AMD EPYC).", "search for a cluster's structures on the learned potential PET-OMat-S v1.0.0 (108 atoms): 260 s on 8 vCPUs (Intel Xeon).", "r²SCAN+rVV10 points of a first look at a cluster, in the DFT code, 8 runs (108 atoms): 11 to 18 s each on one H100.", "r²SCAN+rVV10 points of a first look at a cluster (first steps chosen on PET-MAD-S v1.6.0, corrected to them), in the DFT code, 3 runs (108 atoms): 23 to 26 s each on one H100.", "r²SCAN+rVV10 points of a first look at a cluster (first steps chosen on PET-OMat-S v1.0.0, corrected to them), in the DFT code, 6 runs (108 atoms): 16 to 21 s each on one H100.", "r²SCAN+rVV10 points that relax a cluster (first steps chosen on PET-MAD-S v1.6.0, corrected to them), in the DFT code (108 atoms): 19 s on one H100.", "r²SCAN+rVV10 points that relax a cluster, with the search for lower states, in the DFT code (108 atoms): 85 s on one H100.", "r²SCAN+rVV10 points that relax a cluster, with the search for lower states (first steps chosen on PET-OMat-S v1.0.0, corrected to them), in the DFT code, 2 runs (108 atoms): 56 to 73 s each on one H100.", "r²SCAN+rVV10 points that relax a cluster, with the search for lower states (first steps chosen on PET-MAD-S v1.6.0, corrected to them), in the DFT code (108 atoms): 100 s on one H100.", "RPBE points that relax a cluster, with the search for lower states, in the DFT code (108 atoms): 63 s on one H100.", "PBEsol points that relax a cluster, with the search for lower states, in the DFT code (108 atoms): 32 s on one H100.", "r²SCAN+rVV10 single points of a cluster lifted off its slab, with the search for lower states, in the DFT code, 2 runs (4 atoms): 11 to 20 s each on one H100.", "RPBE points that relax a cluster, with the search for lower states (first steps chosen on PET-OMat-S v1.0.0, corrected to them), in the DFT code (108 atoms): 50 s on one H100.", "PBEsol points that relax a cluster, with the search for lower states (first steps chosen on PET-OMat-S v1.0.0, corrected to them), in the DFT code (108 atoms): 29 s on one H100."]}